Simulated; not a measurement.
{"material": "R-3m KDyS₂(10-14) on F-43m NdPdBi(110)", "family": "junctions of semiconductors and insulators", "design": {"substrate": "NdPdBi", "film": "KDyS2", "fit": 1}, "method": "One abrupt interface between two stoichiometric slabs in vacuum, at 0 K, with the film strained to the substrate. Indices are on the axes of each space group's standard setting. Each crystal was relaxed beforehand in r²SCAN+rVV10 in VASP. The learned potential PET-MAD ranked its faces and endings, and with D3 chose the arrangement, and but for magnetic metals and some other magnets set the film's thinning and inner displacements and each slab's far face, which DFT holds as they are. r²SCAN+rVV10 in our DFT code (PAW, 480 eV, dipole correction) relaxed up to 6 Å on each side of the interface, and the same atoms of each slab alone, for up to three pairs of endings. The values are those of the pair with the highest work of separation less the cost of its two cuts, which is the potential's less what the bare slabs gain in DFT. Band edges are those of the unstrained bulk crystals in HSE06, plus any spin–orbit shift from r²SCAN in VASP, lined up by the atoms' potentials in each slab's middle, and followed to the interface along any field there.", "check_against_measurements": {"summary": "The valence offsets were compared with published measurements on 103 pairs, whatever face was measured, and the conduction offsets on 40, many of them derived from measured gaps. They were 0.91 and 0.93 eV off (root mean square). Half of the valence offsets were within 0.38 eV, but 19 missed by over 1 eV, and the worst by 3.9 eV. Sorted afterwards, those with a face that is said to be made neutral by a partly filled plane, or with a warning of a field, did no better than predicting no change, and those with a gap of over 6 eV were about 1.2 eV off. The work and the dipole are unchecked. About a fifth of the library was added after this comparison: most of its magnets, ordered alloys and semimetals, every crystal of over 24 atoms, and those with Pr, Nd or a noble gas.", "properties": {"valence offset": {"bar": "missed, with a mean error in a change of 0.92 eV, against a bar of 0.35 and 1.76 for predicting no change", "least_change_taken_as_resolved": "0.95 eV"}, "conduction offset": {"bar": "missed, with a mean error in a change of 0.70 eV, against a bar of 0.35 and 1.42 for predicting no change", "least_change_taken_as_resolved": "0.95 eV"}}}, "known_limit": "Where our DFT code holds a lanthanide's 4f shell in the core, it uses pslibrary's PAW files with an added f projector. That projector was set by agreement with VASP, so a repeat in VASP isn't wholly independent.", "warnings": ["Spin–orbit coupling may close or invert NdPdBi's gap, which these edges don't allow for, so they may be out by a few tenths of an eV.", "The 4f electrons of Nd and Dy are held in the core, as for a trivalent atom, by pslibrary's PAW files with an added f projector that was set by agreement with VASP.", "In real NdPdBi, 4f levels can lie inside this gap, which may then be narrower, and neither code has them.", "Nothing tests how far the two crystals would react in time, or whether this interface could be grown. Other faces, endings or oxygen contents can give very different values."], "substrate": {"formula": "NdPdBi", "space_group": "F-43m", "lattice_lengths_A": [6.797, 6.797, 6.797], "face": "(110)", "cells_in_the_ending": 1, "outer_planes_before_relaxing": "NdPdBi, NdPdBi at 2.4 Å", "on_the_relaxed_bare_face": "each element's outermost atom lies at a depth of 0.0 Å for Bi, 0.2 Å for Nd and 0.3 Å for Pd", "hse06_gap_eV": 0.21, "r2scan_rvv10_gap_without_spin_orbit_coupling_eV": 0.22, "spin_orbit_coupling_included": true, "bare_ionisation_energy_eV": 3.48, "bare_electron_affinity_eV": 3.27}, "film": {"formula": "KDyS2", "space_group": "R-3m", "lattice_lengths_A": [4.018, 4.018, 21.822], "face": "(10-14)", "cells_in_the_ending": 1, "outer_planes_before_relaxing": "KDyS, S at 0.4 Å, KDyS at 3.1 Å", "on_the_relaxed_bare_face": "each element's outermost atom lies at a depth of 0.0 Å for K, 0.0 Å for S and 0.5 Å for Dy", "note": "The lattice lengths are the unstrained crystal's, and the bare levels the strained film's.", "hse06_gap_eV": 3.16, "r2scan_rvv10_gap_without_spin_orbit_coupling_eV": 2.63, "spin_orbit_coupling_included": true, "bare_ionisation_energy_eV": 5.22, "bare_electron_affinity_eV": 2.06}, "fit": "3 cells of KDyS₂(10-14) on 3 of NdPdBi(110), with [20-2-1] along [1-1-2], in 98.0 Å² and 174 atoms; the film is strained by −2.4% and −3.5% in the plane and +1.3% along its normal", "values": {"valence_offset_eV": -2.6, "conduction_offset_eV": 0.35, "work_of_separation_J_per_m2": 0.71, "shortest_distance_across_A": 2.75, "interface_dipole_eV": -0.86, "alignment": "straddling (type I), with the lower conduction edge in NdPdBi and the higher valence edge in NdPdBi"}, "standard_errors": {}, "definitions": {"valence_offset_eV": "The film's valence edge less the substrate's.", "conduction_offset_eV": "The film's conduction edge less the substrate's.", "work_of_separation_J_per_m2": "The energy to part the interface into two relaxed slabs, with the film still strained.", "shortest_distance_across_A": "The shortest distance between an atom of the substrate and one of the film.", "interface_dipole_eV": "How far joining raises the film's levels against the substrate's, from where a common vacuum level puts them."}, "search": ["the learned potential PET-MAD, with D3's dispersion, relaxed 32 placings, and has a work of separation of 0.72 J/m² for this one", "NdPdBi ends, before relaxing and in one cell of its face, in NdPdBi, NdPdBi at 2.4 Å", "KDyS₂ ends, before relaxing and in one cell of its face, in KDyS, S at 0.4 Å, KDyS at 3.1 Å", "the potential has no spin, and was given La in place of Nd and Y in place of Dy"], "other_endings": [], "bonding": "shortest distance across 2.75 Å (S–Pd, the film's atom first); contacts within 1.17 times their covalent radii and 0.7 Å of both atoms' shortest: S–Pd 1.0 per nm² at 2.75 Å, S–Nd 3.1 per nm² at 2.88–3.17 Å, Dy–Bi 1.0 per nm² at 3.17 Å, Dy–Pd 1.0 per nm² at 3.39 Å, K–Bi 2.0 per nm² at 3.41–3.45 Å, K–Pd 1.0 per nm² at 3.68 Å", "structure": {"cell_A": [[4.806, 6.797, 0.0], [-9.612, 6.797, 0.0], [0.0, 0.0, 57.6]], "symbols": "Nd Pd Bi Nd Pd Bi Nd Pd Bi Nd Pd Bi Nd Pd Bi Nd Pd Bi Nd Pd Bi Nd Pd Bi Nd Pd Bi Nd Pd Bi Nd Pd Bi Nd Pd Bi Nd Pd Bi Nd Pd Bi Nd Pd Bi Nd Pd Bi Nd Pd Bi Nd Pd Bi Nd Pd Bi Nd Pd Bi Nd Pd Bi Nd Pd Bi Nd Pd Bi Nd Pd Bi Nd Pd Bi Nd Pd Bi Nd Pd Bi Nd Pd Bi Nd Pd Bi Nd Pd Bi S K Dy S S K Dy S S K Dy S S K Dy S S K Dy S S K Dy S S K Dy S S K Dy S S K Dy S S K Dy S S K Dy S S K Dy S S K Dy S S K Dy S S K Dy S S K Dy S S K Dy S S K Dy S S K Dy S S K Dy S S K Dy S", "substrate_atoms": 90, "positions_from_the_learned_potential_A": [[-2.4, 10.21, 7.37], [-4.8, 5.11, 7.56], [-2.4, 6.82, 7.28], [-4.81, 6.79, 9.74], [-2.4, 8.51, 9.78], [-0.0, 10.16, 9.8], [-2.4, 10.19, 12.23], [-4.81, 11.89, 12.23], [-2.4, 6.8, 12.23], [-4.81, 6.8, 14.63], [-2.4, 8.5, 14.63], [-4.81, 10.19, 14.63], [-2.4, 10.19, 17.03], [-4.81, 11.89, 17.03], [-2.4, 6.8, 17.03], [-4.81, 6.8, 19.43], [-2.4, 8.5, 19.43], [-4.81, 10.19, 19.43], [-2.4, 10.19, 21.84], [-4.81, 11.89, 21.84], [-2.4, 6.8, 21.84], [-4.81, 6.8, 24.24], [-2.4, 8.5, 24.24], [-4.81, 10.19, 24.24], [-2.41, 10.15, 26.73], [-4.8, 11.93, 26.64], [-2.43, 6.77, 26.75], [-4.86, 6.63, 29.22], [-2.5, 8.47, 29.15], [-4.84, 10.27, 29.01], [2.4, 3.41, 7.37], [-4.8, 11.91, 7.56], [-7.21, 6.82, 7.28], [-4.81, 13.58, 9.74], [-7.21, 8.51, 9.78], [-4.81, 10.16, 9.8], [2.4, 3.4, 12.23], [0.0, 5.1, 12.23], [-7.21, 6.8, 12.23], [0.0, 0.0, 14.63], [-7.21, 8.5, 14.63], [-0.0, 3.4, 14.63], [2.4, 3.4, 17.03], [0.0, 5.1, 17.03], [-7.21, 6.8, 17.03], [0.0, 0.0, 19.43], [-7.21, 8.5, 19.43], [-0.0, 3.4, 19.43], [2.4, 3.4, 21.84], [0.0, 5.1, 21.84], [-7.21, 6.8, 21.84], [0.0, 0.0, 24.24], [-7.21, 8.5, 24.24], [-0.0, 3.4, 24.24], [-7.19, 10.17, 26.7], [-0.02, 5.12, 26.66], [-7.21, 6.74, 26.67], [-9.51, 6.81, 29.26], [-7.1, 8.39, 29.03], [0.03, 3.31, 29.01], [-2.4, 3.41, 7.37], [0.0, 5.11, 7.56], [2.4, 6.82, 7.28], [-0.0, 6.79, 9.74], [-2.4, 1.71, 9.78], [-0.0, 3.36, 9.8], [-2.4, 3.4, 12.23], [-4.81, 5.1, 12.23], [2.4, 6.8, 12.23], [-0.0, 6.8, 14.63], [2.4, 8.5, 14.63], [-4.81, 3.4, 14.63], [-2.4, 3.4, 17.03], [-4.81, 5.1, 17.03], [2.4, 6.8, 17.03], [-0.0, 6.8, 19.43], [2.4, 8.5, 19.43], [-4.81, 3.4, 19.43], [-2.4, 3.4, 21.84], [-4.81, 5.1, 21.84], [2.4, 6.8, 21.84], [-0.0, 6.8, 24.24], [-2.4, 1.7, 24.24], [-4.81, 3.4, 24.24], [-2.4, 3.35, 26.7], [-4.81, 5.09, 26.65], [2.41, 6.73, 26.69], [-0.06, 6.69, 29.21], [2.43, 8.41, 28.91], [0.04, 10.12, 29.05], [-2.45, 10.07, 50.29], [-2.21, 7.01, 50.32], [-4.66, 3.55, 49.86], [-5.16, 6.24, 49.87], [-4.62, 3.61, 47.21], [-2.75, 9.64, 47.13], [-5.12, 6.29, 47.11], [-2.46, 6.66, 46.91], [-5.16, 6.24, 44.34], [-0.08, 10.02, 44.13], [-2.48, 6.62, 44.13], [-3.01, 9.27, 43.92], [-2.52, 6.58, 41.36], [-5.45, 5.83, 41.15], [-3.04, 9.23, 41.15], [-0.37, 9.61, 40.94], [-3.08, 9.19, 38.39], [-2.8, 6.17, 38.18], [-0.4, 9.57, 38.18], [-5.73, 5.42, 37.97], [-0.45, 9.53, 35.39], [-3.37, 8.78, 35.24], [-5.79, 5.39, 35.19], [-3.09, 5.78, 35.08], [-5.76, 5.46, 32.36], [-0.74, 9.2, 32.23], [-3.08, 5.64, 32.45], [-3.62, 8.08, 31.5], [-5.66, 12.33, 50.29], [-5.41, 9.28, 50.32], [-7.86, 5.81, 49.86], [-8.37, 8.5, 49.87], [-7.82, 5.88, 47.21], [-5.96, 11.91, 47.13], [-8.32, 8.56, 47.11], [-5.67, 8.92, 46.91], [-8.36, 8.51, 44.34], [-3.29, 12.28, 44.13], [-5.69, 8.89, 44.13], [-6.22, 11.53, 43.92], [-5.72, 8.85, 41.36], [-8.65, 8.09, 41.15], [-6.25, 11.49, 41.15], [-3.57, 11.87, 40.94], [-6.28, 11.46, 38.39], [-6.01, 8.44, 38.18], [-3.6, 11.83, 38.18], [-8.94, 7.68, 37.97], [-3.64, 11.78, 35.39], [-6.59, 11.02, 35.33], [-8.97, 7.63, 35.18], [-6.3, 8.03, 34.95], [-9.01, 7.52, 32.25], [-3.83, 11.2, 32.26], [-6.36, 8.16, 32.18], [2.74, 3.91, 32.33], [0.75, 7.8, 50.29], [0.99, 4.75, 50.32], [-1.46, 1.28, 49.86], [-1.96, 3.97, 49.87], [-1.41, 1.35, 47.21], [0.45, 7.38, 47.13], [-1.92, 4.03, 47.11], [0.74, 4.39, 46.91], [-1.96, 3.98, 44.34], [3.12, 7.75, 44.13], [0.72, 4.35, 44.13], [0.19, 7.0, 43.92], [0.69, 4.32, 41.36], [-2.24, 3.56, 41.15], [0.16, 6.96, 41.15], [2.84, 7.34, 40.94], [0.13, 6.92, 38.39], [0.4, 3.9, 38.18], [2.81, 7.3, 38.18], [-2.53, 3.15, 37.97], [2.78, 7.24, 35.42], [-0.13, 6.49, 35.22], [-2.55, 3.08, 35.24], [0.1, 3.46, 35.01], [-2.56, 3.07, 32.53], [2.46, 6.88, 32.36], [0.13, 3.48, 32.2], [-0.46, 6.14, 32.01]], "relaxed_positions_A": [[-2.4, 10.21, 7.37], [-4.8, 5.11, 7.56], [-2.4, 6.82, 7.28], [-4.81, 6.79, 9.74], [-2.4, 8.51, 9.78], [-0.0, 10.16, 9.8], [-2.4, 10.19, 12.23], [-4.81, 11.89, 12.23], [-2.4, 6.8, 12.23], [-4.81, 6.8, 14.63], [-2.4, 8.5, 14.63], [-4.81, 10.19, 14.63], [-2.4, 10.19, 17.03], [-4.81, 11.89, 17.03], [-2.4, 6.8, 17.03], [-4.81, 6.8, 19.43], [-2.4, 8.5, 19.43], [-4.81, 10.19, 19.43], [-2.4, 10.19, 21.84], [-4.81, 11.89, 21.84], [-2.4, 6.8, 21.84], [-4.81, 6.8, 24.24], [-2.4, 8.5, 24.24], [-4.81, 10.19, 24.24], [-2.39, 10.17, 26.68], [-4.8, 11.95, 26.62], [-2.41, 6.8, 26.68], [-4.8, 6.79, 29.04], [-2.44, 8.51, 29.05], [-4.84, 10.28, 28.98], [2.4, 3.41, 7.37], [-4.8, 11.91, 7.56], [-7.21, 6.82, 7.28], [-4.81, 13.58, 9.74], [-7.21, 8.51, 9.78], [-4.81, 10.16, 9.8], [2.4, 3.4, 12.23], [0.0, 5.1, 12.23], [-7.21, 6.8, 12.23], [0.0, 0.0, 14.63], [-7.21, 8.5, 14.63], [0.0, 3.4, 14.63], [2.4, 3.4, 17.03], [0.0, 5.1, 17.03], [-7.21, 6.8, 17.03], [0.0, 0.0, 19.43], [-7.21, 8.5, 19.43], [0.0, 3.4, 19.43], [2.4, 3.4, 21.84], [0.0, 5.1, 21.84], [-7.21, 6.8, 21.84], [0.0, 0.0, 24.24], [-7.21, 8.5, 24.24], [0.0, 3.4, 24.24], [-7.2, 10.19, 26.64], [-0.02, 5.15, 26.62], [-7.21, 6.75, 26.65], [-9.55, 6.84, 29.1], [-7.15, 8.47, 28.92], [0.01, 3.34, 28.95], [-2.4, 3.41, 7.37], [0.0, 5.11, 7.56], [2.4, 6.82, 7.28], [-0.0, 6.79, 9.74], [-2.4, 1.71, 9.78], [-0.0, 3.36, 9.8], [-2.4, 3.4, 12.23], [-4.81, 5.1, 12.23], [2.4, 6.8, 12.23], [0.0, 6.8, 14.63], [2.4, 8.5, 14.63], [-4.81, 3.4, 14.63], [-2.4, 3.4, 17.03], [-4.81, 5.1, 17.03], [2.4, 6.8, 17.03], [0.0, 6.8, 19.43], [2.4, 8.5, 19.43], [-4.81, 3.4, 19.43], [-2.4, 3.4, 21.84], [-4.81, 5.1, 21.84], [2.4, 6.8, 21.84], [0.0, 6.8, 24.24], [-2.4, 1.7, 24.24], [-4.81, 3.4, 24.24], [-2.41, 3.37, 26.64], [-4.79, 5.12, 26.62], [2.41, 6.74, 26.67], [-0.08, 6.76, 29.1], [2.38, 8.44, 28.89], [0.09, 10.23, 29.07], [-2.44, 10.04, 50.21], [-2.2, 6.98, 50.23], [-4.65, 3.52, 49.78], [-5.15, 6.21, 49.79], [-4.6, 3.58, 47.12], [-2.74, 9.61, 47.05], [-5.11, 6.27, 47.03], [-2.45, 6.63, 46.82], [-5.15, 6.21, 44.25], [-0.07, 9.99, 44.04], [-2.47, 6.59, 44.04], [-3.0, 9.24, 43.83], [-2.5, 6.56, 41.28], [-5.44, 5.8, 41.07], [-3.03, 9.2, 41.07], [-0.36, 9.58, 40.86], [-3.06, 9.16, 38.3], [-2.79, 6.14, 38.09], [-0.39, 9.54, 38.09], [-5.72, 5.39, 37.88], [-0.44, 9.49, 35.34], [-3.36, 8.74, 35.12], [-5.77, 5.35, 35.11], [-3.08, 5.73, 34.93], [-5.81, 5.41, 32.37], [-0.77, 9.15, 32.19], [-3.12, 5.55, 32.27], [-3.64, 8.05, 31.48], [-5.65, 12.3, 50.21], [-5.4, 9.25, 50.23], [-7.85, 5.79, 49.78], [-8.36, 8.47, 49.79], [-7.81, 5.85, 47.12], [-5.94, 11.88, 47.05], [-8.31, 8.53, 47.03], [-5.65, 8.89, 46.82], [-8.35, 8.48, 44.25], [-3.27, 12.26, 44.04], [-5.68, 8.86, 44.04], [-6.2, 11.5, 43.83], [-5.71, 8.82, 41.28], [-8.64, 8.07, 41.07], [-6.24, 11.46, 41.07], [-3.56, 11.84, 40.86], [-6.27, 11.43, 38.3], [-5.99, 8.41, 38.09], [-3.59, 11.81, 38.09], [-8.93, 7.65, 37.88], [-3.63, 11.75, 35.33], [-6.58, 10.99, 35.25], [-8.98, 7.6, 35.1], [-6.29, 8.0, 34.91], [-8.97, 7.5, 32.14], [-3.84, 11.18, 32.16], [-6.32, 8.09, 32.19], [2.75, 3.84, 32.28], [0.76, 7.77, 50.21], [1.01, 4.72, 50.23], [-1.44, 1.25, 49.78], [-1.95, 3.94, 49.79], [-1.4, 1.32, 47.12], [0.46, 7.35, 47.05], [-1.9, 4.0, 47.03], [0.75, 4.36, 46.82], [-1.94, 3.95, 44.25], [3.13, 7.73, 44.04], [0.73, 4.33, 44.04], [0.2, 6.97, 43.83], [0.7, 4.29, 41.28], [-2.23, 3.54, 41.07], [0.17, 6.93, 41.07], [2.85, 7.31, 40.86], [0.14, 6.9, 38.3], [0.41, 3.88, 38.09], [2.82, 7.27, 38.09], [-2.52, 3.12, 37.88], [2.79, 7.21, 35.34], [-0.13, 6.46, 35.1], [-2.54, 3.05, 35.14], [0.11, 3.42, 34.92], [-2.54, 2.98, 32.45], [2.48, 6.82, 32.2], [0.14, 3.45, 32.12], [-0.48, 6.09, 31.88]], "largest_force_eV_per_A": 0.049}, "run_times": ["structure search with the learned potential PET-MAD and D3 (174 atoms): 192 s on 16 vCPUs (AMD EPYC).", "r²SCAN+rVV10 potentials and edges of a bulk crystal in our DFT code, 2 runs (3 to 4 atoms): 4 to 7 s each on 16 vCPUs (AMD EPYC).", "HSE06 band edges of a bulk crystal in our DFT code, 2 runs (3 to 4 atoms): 20 to 57 s each on 16 vCPUs (AMD EPYC).", "r²SCAN+rVV10 relaxation of a slab in our DFT code, 3 runs (84 to 174 atoms): 108 to 1,295 s each on 16 vCPUs (Intel Xeon).", "r²SCAN+rVV10 single point of a slab in our DFT code, 3 runs (84 to 174 atoms): 147 to 623 s each on 16 vCPUs (Intel Xeon)."]}